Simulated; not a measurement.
{"material": "P2₁/c As₂Se₃(010) on P4/nmm BiOI(001)", "family": "junctions of semiconductors and insulators", "design": {"substrate": "BiOI", "film": "As2Se3", "fit": 1}, "method": "One abrupt interface between two stoichiometric slabs in vacuum, at 0 K, with the film strained to the substrate. Indices are on the axes of each space group's standard setting. Each crystal was relaxed beforehand in r²SCAN+rVV10 in VASP. The learned potential PET-MAD ranked its faces and endings, and with D3 chose the arrangement, and but for magnetic metals and some other magnets set the film's thinning and inner displacements and each slab's far face, which DFT holds as they are. r²SCAN+rVV10 in our DFT code (PAW, 480 eV, dipole correction) relaxed up to 6 Å on each side of the interface, and the same atoms of each slab alone, for up to three pairs of endings. The values are those of the pair with the highest work of separation less the cost of its two cuts, which is the potential's less what the bare slabs gain in DFT. Band edges are those of the unstrained bulk crystals in HSE06, plus any spin–orbit shift, lined up by the atoms' potentials in each slab's middle, and followed to the interface along any field there. The spin–orbit shifts of BiOI are HSE06's own, on that build. They're how far the whole zone's edges move, against the mean potential, when the coupling is turned on. The spin–orbit shifts of As₂Se₃ are from r²SCAN in VASP.", "check_against_measurements": {"summary": "The valence offsets were compared with published measurements on 103 pairs, whatever face was measured, and the conduction offsets on 40, many of them derived from measured gaps. They were 0.91 and 0.93 eV off (root mean square). Half of the valence offsets were within 0.38 eV, but 19 missed by over 1 eV, and the worst by 3.9 eV. Sorted afterwards, those with a face that is said to be made neutral by a partly filled plane, or with a warning of a field, did no better than predicting no change, and those with a gap of over 6 eV were about 1.2 eV off. The work and the dipole are unchecked. About a fifth of the library was added after this comparison: most of its magnets, ordered alloys and semimetals, every crystal of over 24 atoms, and those with Pr, Nd or a noble gas.", "properties": {"valence offset": {"bar": "missed, with a mean error in a change of 0.92 eV, against a bar of 0.35 and 1.76 for predicting no change", "least_change_taken_as_resolved": "0.95 eV"}, "conduction offset": {"bar": "missed, with a mean error in a change of 0.70 eV, against a bar of 0.35 and 1.42 for predicting no change", "least_change_taken_as_resolved": "0.95 eV"}}}, "warnings": ["Nothing tests how far the two crystals would react in time, or whether this interface could be grown. Other faces, endings or oxygen contents can give very different values."], "caution": "Some of these results are doubtful; see the notes after them.", "substrate": {"formula": "BiOI", "space_group": "P4/nmm", "lattice_lengths_A": [3.995, 3.995, 9.234], "face": "(001)", "cells_in_the_ending": 1, "outer_planes_before_relaxing": "I, Bi at 1.8 Å", "on_the_relaxed_bare_face": "each element's outermost atom lies at a depth of 0.0 Å for I, 1.9 Å for Bi and 3.1 Å for O", "hse06_gap_eV": 1.89, "r2scan_rvv10_gap_without_spin_orbit_coupling_eV": 1.91, "spin_orbit_coupling_included": true, "bare_ionisation_energy_eV": 6.88, "bare_electron_affinity_eV": 4.99}, "film": {"formula": "As2Se3", "space_group": "P2_1/c", "lattice_lengths_A": [4.306, 9.982, 12.828], "face": "(010)", "cells_in_the_ending": 1, "outer_planes_before_relaxing": "Se₂, As₂Se at 1.0 Å, As₂Se at 2.2 Å, Se₂ at 3.0 Å", "on_the_relaxed_bare_face": "each element's outermost atom lies at a depth of 0.0 Å for Se and 0.8 Å for As", "note": "The lattice lengths are the unstrained crystal's, and the bare levels the strained film's.", "hse06_gap_eV": 1.95, "r2scan_rvv10_gap_without_spin_orbit_coupling_eV": 1.47, "spin_orbit_coupling_included": true, "bare_ionisation_energy_eV": 5.7, "bare_electron_affinity_eV": 3.75}, "fit": "3 cells of As₂Se₃(010) on 10 of BiOI(001), with [100] along [130], in 159.6 Å² and 270 atoms; the film is strained by +4.2% and −2.2% in the plane and −0.6% along its normal", "values": {"valence_offset_eV": 1.2, "conduction_offset_eV": 1.26, "work_of_separation_J_per_m2": 0.22, "shortest_distance_across_A": 3.48, "interface_dipole_eV": 0.02, "alignment": "staggered (type II), with the lower conduction edge in BiOI and the higher valence edge in As₂Se₃"}, "standard_errors": {}, "definitions": {"valence_offset_eV": "The film's valence edge less the substrate's.", "conduction_offset_eV": "The film's conduction edge less the substrate's.", "work_of_separation_J_per_m2": "The energy to part the interface into two relaxed slabs, with the film still strained.", "shortest_distance_across_A": "The shortest distance between an atom of the substrate and one of the film.", "interface_dipole_eV": "How far joining raises the film's levels against the substrate's, from where a common vacuum level puts them."}, "search": ["the learned potential PET-MAD, with D3's dispersion, relaxed 32 placings, and has a work of separation of 0.23 J/m² for this one", "BiOI ends, before relaxing and in one cell of its face, in I, Bi at 1.8 Å", "As₂Se₃ ends, before relaxing and in one cell of its face, in Se₂, As₂Se at 1.0 Å, As₂Se at 2.2 Å, Se₂ at 3.0 Å"], "other_endings": [], "bonding": "shortest distance across 3.48 Å (Se–I, the film's atom first); contacts within 1.17 times their covalent radii and 0.7 Å of both atoms' shortest: none", "structure": {"cell_A": [[3.995, 11.984, 0.0], [-11.984, 3.995, 0.0], [0.0, 0.0, 56.0]], "symbols": "I Bi O O Bi I I Bi O O Bi I I Bi O O Bi I I Bi O O Bi I I Bi O O Bi I I Bi O O Bi I I Bi O O Bi I I Bi O O Bi I I Bi O O Bi I I Bi O O Bi I I Bi O O Bi I I Bi O O Bi I I Bi O O Bi I I Bi O O Bi I I Bi O O Bi I I Bi O O Bi I I Bi O O Bi I I Bi O O Bi I I Bi O O Bi I I Bi O O Bi I Se Se As As Se Se As As Se Se Se Se As As Se Se As As Se Se Se Se As As Se Se As As Se Se Se Se As As Se Se As As Se Se Se Se As As Se Se As As Se Se Se Se As As Se Se As As Se Se Se Se As As Se Se As As Se Se Se Se As As Se Se As As Se Se Se Se As As Se Se As As Se Se Se Se As As Se Se As As Se Se Se Se As As Se Se As As Se Se Se Se As As Se Se As As Se Se Se Se As As Se Se As As Se Se Se Se As As Se Se As As Se Se Se Se As As Se Se As As Se Se", "substrate_atoms": 120, "positions_from_the_learned_potential_A": [[-5.99, 4.0, 7.33], [-7.99, 5.99, 9.19], [-7.99, 3.99, 10.4], [-5.99, 5.99, 10.4], [-5.99, 3.99, 11.62], [-7.99, 5.99, 13.47], [-5.99, 3.99, 16.57], [-7.99, 5.99, 18.41], [-7.98, 3.99, 19.63], [-5.99, 5.99, 19.65], [-5.99, 4.0, 20.85], [-8.01, 5.97, 22.69], [-5.99, 7.99, 7.33], [-7.99, 9.98, 9.19], [-7.99, 7.99, 10.4], [-5.99, 9.99, 10.4], [-5.99, 7.99, 11.62], [-7.99, 9.99, 13.47], [-5.99, 7.99, 16.57], [-7.99, 9.99, 18.41], [-7.98, 7.99, 19.63], [-5.99, 9.98, 19.65], [-6.0, 7.99, 20.85], [-8.01, 9.99, 22.74], [-5.99, 11.99, 7.33], [-7.99, 13.98, 9.19], [-7.99, 11.98, 10.4], [-5.99, 13.98, 10.4], [-5.99, 11.98, 11.62], [-7.99, 13.98, 13.47], [-5.99, 11.98, 16.57], [-7.99, 13.98, 18.41], [-7.99, 11.99, 19.64], [-5.99, 13.97, 19.63], [-6.0, 11.99, 20.85], [-7.97, 14.0, 22.73], [-2.0, 4.0, 7.33], [-4.0, 5.99, 9.19], [-4.0, 3.99, 10.4], [-2.0, 5.99, 10.4], [-2.0, 3.99, 11.62], [-3.99, 5.99, 13.47], [-2.0, 3.99, 16.57], [-3.99, 5.99, 18.41], [-4.0, 3.99, 19.64], [-2.01, 5.99, 19.63], [-2.0, 3.99, 20.84], [-4.0, 5.98, 22.78], [-2.0, 7.99, 7.33], [-4.0, 9.98, 9.19], [-4.0, 7.99, 10.4], [-2.0, 9.99, 10.4], [-2.0, 7.99, 11.62], [-3.99, 9.99, 13.47], [-2.0, 7.99, 16.57], [-3.99, 9.99, 18.41], [-4.0, 7.99, 19.64], [-2.0, 9.99, 19.63], [-1.99, 7.99, 20.84], [-3.98, 9.96, 22.71], [-2.0, 11.99, 7.33], [-4.0, 13.98, 9.19], [-4.0, 11.98, 10.4], [-2.0, 13.98, 10.4], [-2.0, 11.98, 11.62], [-3.99, 13.98, 13.47], [-2.0, 11.98, 16.57], [-3.99, 13.98, 18.41], [-3.99, 11.98, 19.64], [-1.99, 13.98, 19.64], [-1.99, 11.99, 20.84], [-3.98, 13.94, 22.67], [-9.99, 4.0, 7.33], [-0.0, 1.99, 9.19], [3.99, 11.98, 10.4], [-9.99, 5.99, 10.4], [-9.99, 3.99, 11.62], [0.0, 2.0, 13.47], [-9.99, 3.99, 16.57], [0.0, 2.0, 18.41], [3.99, 11.98, 19.64], [-9.98, 5.99, 19.63], [-9.99, 4.0, 20.84], [0.04, 2.04, 22.64], [-9.99, 7.99, 7.33], [-0.0, 5.99, 9.19], [-0.0, 3.99, 10.4], [-9.99, 9.99, 10.4], [-9.99, 7.99, 11.62], [0.0, 5.99, 13.47], [-9.99, 7.99, 16.57], [0.0, 5.99, 18.41], [-0.0, 4.0, 19.63], [-9.98, 10.0, 19.63], [-9.98, 7.99, 20.84], [-0.04, 6.02, 22.64], [2.0, 7.99, 7.33], [-0.0, 9.98, 9.19], [-0.0, 7.99, 10.4], [2.0, 9.99, 10.4], [2.0, 7.99, 11.62], [-0.0, 9.99, 13.47], [2.0, 7.99, 16.57], [-0.0, 9.99, 18.41], [0.0, 8.0, 19.64], [2.0, 9.99, 19.65], [2.01, 7.99, 20.85], [-0.03, 9.98, 22.75], [2.0, 11.99, 7.33], [-4.0, 1.99, 9.19], [-0.0, 11.98, 10.4], [-2.0, 2.0, 10.4], [2.0, 11.98, 11.62], [-3.99, 2.0, 13.47], [2.0, 11.98, 16.57], [-3.99, 2.0, 18.41], [0.01, 11.99, 19.65], [-2.0, 1.99, 19.64], [2.0, 11.98, 20.85], [-3.98, 1.98, 22.8], [0.52, 7.57, 48.67], [-4.9, 9.35, 48.54], [1.64, 5.57, 47.81], [-7.0, 8.43, 47.69], [-1.6, 10.3, 47.64], [-8.24, 10.32, 46.7], [-0.36, 8.43, 46.61], [-3.65, 9.56, 46.51], [1.74, 9.36, 45.76], [-4.81, 11.54, 45.62], [-2.59, 6.69, 43.74], [-9.17, 8.86, 43.48], [-3.78, 8.65, 42.87], [-7.07, 9.8, 42.67], [0.84, 7.91, 42.64], [-5.82, 7.91, 41.67], [-0.42, 9.8, 41.64], [2.88, 8.66, 41.45], [-2.51, 8.86, 40.83], [-7.92, 10.68, 40.58], [0.43, 7.64, 38.79], [-4.98, 9.46, 38.53], [1.6, 5.67, 37.91], [-7.07, 8.53, 37.71], [-1.68, 10.41, 37.68], [-8.34, 10.41, 36.71], [-0.42, 8.52, 36.69], [-3.72, 9.66, 36.49], [1.67, 9.46, 35.87], [-4.9, 11.63, 35.61], [-2.59, 6.69, 33.82], [-9.17, 8.86, 33.56], [-3.78, 8.65, 32.95], [-7.07, 9.8, 32.75], [0.84, 7.91, 32.72], [-5.82, 7.91, 31.76], [-0.42, 9.8, 31.72], [2.88, 8.66, 31.53], [-2.51, 8.86, 30.91], [-7.92, 10.68, 30.66], [0.43, 7.54, 28.78], [-4.92, 9.31, 28.61], [1.65, 5.53, 28.02], [-7.04, 8.38, 27.82], [-1.63, 10.27, 27.57], [-8.31, 10.27, 26.84], [-0.36, 8.37, 26.64], [-3.76, 9.53, 26.51], [1.77, 9.28, 25.86], [-4.93, 11.55, 25.74], [-0.82, 3.57, 48.67], [-6.23, 5.35, 48.54], [0.31, 1.58, 47.81], [-8.33, 4.44, 47.69], [-2.93, 6.31, 47.64], [-9.58, 6.32, 46.7], [-1.69, 4.44, 46.61], [-4.98, 5.56, 46.51], [0.41, 5.37, 45.76], [-6.14, 7.55, 45.62], [-3.92, 2.69, 43.74], [-10.5, 4.87, 43.48], [-5.11, 4.66, 42.87], [-8.4, 5.81, 42.67], [-0.49, 3.91, 42.64], [-7.15, 3.91, 41.67], [-1.75, 5.8, 41.64], [1.55, 4.66, 41.45], [-3.84, 4.87, 40.83], [-9.25, 6.68, 40.58], [-0.9, 3.64, 38.79], [-6.31, 5.46, 38.53], [0.27, 1.67, 37.91], [-8.41, 4.53, 37.71], [-3.01, 6.41, 37.68], [-9.67, 6.41, 36.71], [-1.75, 4.53, 36.69], [-5.05, 5.66, 36.49], [0.34, 5.46, 35.87], [-6.23, 7.64, 35.61], [-3.92, 2.69, 33.82], [-10.5, 4.87, 33.56], [-5.11, 4.66, 32.95], [-8.4, 5.81, 32.75], [-0.49, 3.91, 32.72], [-7.15, 3.91, 31.76], [-1.75, 5.8, 31.72], [1.55, 4.66, 31.53], [-3.84, 4.87, 30.91], [-9.25, 6.68, 30.66], [-0.92, 3.51, 28.8], [-6.24, 5.36, 28.62], [0.28, 1.51, 27.98], [-8.37, 4.42, 27.88], [-2.95, 6.29, 27.58], [-9.66, 6.25, 26.83], [-1.68, 4.38, 26.67], [-5.08, 5.54, 26.52], [0.48, 5.25, 25.96], [-6.21, 7.57, 25.71], [1.85, 11.56, 48.67], [-3.57, 13.34, 48.54], [2.97, 9.57, 47.81], [-5.67, 12.43, 47.69], [-4.27, 2.32, 47.64], [-6.91, 14.31, 46.7], [0.97, 12.43, 46.61], [-2.32, 13.55, 46.51], [-0.92, 1.37, 45.76], [-7.47, 3.56, 45.62], [-1.26, 10.68, 43.74], [-7.83, 12.86, 43.48], [-2.44, 12.65, 42.87], [-5.74, 13.8, 42.67], [2.18, 11.9, 42.64], [-4.48, 11.9, 41.67], [-3.08, 1.81, 41.64], [0.22, 0.67, 41.45], [-1.18, 12.86, 40.83], [-6.59, 14.67, 40.58], [1.76, 11.63, 38.79], [-3.65, 13.45, 38.53], [2.94, 9.66, 37.91], [-5.74, 12.52, 37.71], [-4.35, 2.42, 37.68], [-7.01, 14.4, 36.71], [0.91, 12.52, 36.69], [-2.39, 13.65, 36.49], [-0.99, 1.47, 35.87], [-7.56, 3.64, 35.61], [-1.26, 10.68, 33.82], [-7.83, 12.86, 33.56], [-2.44, 12.65, 32.95], [-5.74, 13.8, 32.75], [2.18, 11.9, 32.72], [-4.48, 11.9, 31.76], [-3.08, 1.81, 31.72], [0.22, 0.67, 31.53], [-1.18, 12.86, 30.91], [-6.59, 14.67, 30.66], [1.74, 11.47, 28.8], [-3.6, 13.29, 28.63], [2.96, 9.5, 27.93], [-5.73, 12.38, 27.85], [-4.32, 2.28, 27.62], [-6.97, 14.26, 26.83], [0.92, 12.35, 26.69], [-2.44, 13.54, 26.54], [-0.93, 1.25, 25.93], [-7.58, 3.58, 25.79]], "relaxed_positions_A": [[-5.99, 4.0, 7.33], [-7.99, 5.99, 9.19], [-7.99, 3.99, 10.4], [-5.99, 5.99, 10.4], [-5.99, 3.99, 11.62], [-7.99, 5.99, 13.47], [-5.99, 3.99, 16.57], [-7.99, 5.99, 18.41], [-7.98, 3.99, 19.62], [-5.99, 5.99, 19.64], [-6.0, 4.0, 20.85], [-8.01, 5.97, 22.67], [-5.99, 7.99, 7.33], [-7.99, 9.98, 9.19], [-7.99, 7.99, 10.4], [-5.99, 9.99, 10.4], [-5.99, 7.99, 11.62], [-7.99, 9.99, 13.47], [-5.99, 7.99, 16.57], [-7.99, 9.99, 18.41], [-7.98, 7.99, 19.62], [-5.99, 9.98, 19.63], [-6.0, 7.99, 20.85], [-8.0, 9.99, 22.71], [-5.99, 11.99, 7.33], [-7.99, 13.98, 9.19], [-7.99, 11.98, 10.4], [-5.99, 13.98, 10.4], [-5.99, 11.98, 11.62], [-7.99, 13.98, 13.47], [-5.99, 11.98, 16.57], [-7.99, 13.98, 18.41], [-7.99, 11.99, 19.63], [-5.99, 13.98, 19.62], [-6.0, 11.99, 20.85], [-7.97, 14.0, 22.7], [-2.0, 4.0, 7.33], [-4.0, 5.99, 9.19], [-4.0, 3.99, 10.4], [-2.0, 5.99, 10.4], [-2.0, 3.99, 11.62], [-3.99, 5.99, 13.47], [-2.0, 3.99, 16.57], [-3.99, 5.99, 18.41], [-4.0, 3.99, 19.63], [-2.01, 5.99, 19.62], [-2.0, 3.99, 20.84], [-4.0, 5.99, 22.75], [-2.0, 7.99, 7.33], [-4.0, 9.98, 9.19], [-4.0, 7.99, 10.4], [-2.0, 9.99, 10.4], [-2.0, 7.99, 11.62], [-3.99, 9.99, 13.47], [-2.0, 7.99, 16.57], [-3.99, 9.99, 18.41], [-4.01, 7.99, 19.63], [-2.0, 9.99, 19.62], [-2.0, 7.99, 20.84], [-3.99, 9.96, 22.67], [-2.0, 11.99, 7.33], [-4.0, 13.98, 9.19], [-4.0, 11.98, 10.4], [-2.0, 13.98, 10.4], [-2.0, 11.98, 11.62], [-3.99, 13.98, 13.47], [-2.0, 11.98, 16.57], [-3.99, 13.98, 18.41], [-3.99, 11.98, 19.63], [-1.99, 13.98, 19.63], [-2.0, 11.99, 20.84], [-3.99, 13.94, 22.64], [-9.99, 4.0, 7.33], [-0.0, 1.99, 9.19], [3.99, 11.98, 10.4], [-9.99, 5.99, 10.4], [-9.99, 3.99, 11.62], [0.0, 2.0, 13.47], [-9.99, 3.99, 16.57], [0.0, 2.0, 18.41], [3.99, 11.98, 19.62], [-9.98, 5.99, 19.61], [-9.99, 4.0, 20.85], [0.04, 2.04, 22.62], [-9.99, 7.99, 7.33], [-0.0, 5.99, 9.19], [-0.0, 3.99, 10.4], [-9.99, 9.99, 10.4], [-9.99, 7.99, 11.62], [0.0, 5.99, 13.47], [-9.99, 7.99, 16.57], [0.0, 5.99, 18.41], [-0.0, 4.0, 19.62], [-9.98, 10.0, 19.62], [-9.98, 7.99, 20.84], [-0.03, 6.02, 22.62], [2.0, 7.99, 7.33], [-0.0, 9.98, 9.19], [-0.0, 7.99, 10.4], [2.0, 9.99, 10.4], [2.0, 7.99, 11.62], [0.0, 9.99, 13.47], [2.0, 7.99, 16.57], [0.0, 9.99, 18.41], [0.0, 8.0, 19.62], [2.0, 9.99, 19.63], [2.01, 7.99, 20.84], [-0.02, 9.98, 22.72], [2.0, 11.99, 7.33], [-4.0, 1.99, 9.19], [-0.0, 11.98, 10.4], [-2.0, 2.0, 10.4], [2.0, 11.98, 11.62], [-3.99, 2.0, 13.47], [2.0, 11.98, 16.57], [-3.99, 2.0, 18.41], [0.01, 11.99, 19.63], [-2.0, 2.0, 19.63], [2.0, 11.98, 20.85], [-3.98, 1.99, 22.77], [0.57, 7.37, 48.65], [-4.85, 9.15, 48.52], [1.69, 5.37, 47.78], [-6.95, 8.23, 47.66], [-1.55, 10.1, 47.62], [-8.19, 10.12, 46.68], [-0.31, 8.23, 46.59], [-3.6, 9.36, 46.49], [1.79, 9.16, 45.74], [-4.76, 11.34, 45.59], [-2.54, 6.49, 43.71], [-9.12, 8.66, 43.46], [-3.73, 8.45, 42.84], [-7.02, 9.6, 42.65], [0.89, 7.71, 42.62], [-5.77, 7.71, 41.65], [-0.37, 9.6, 41.61], [2.93, 8.46, 41.42], [-2.46, 8.66, 40.81], [-7.87, 10.48, 40.55], [0.48, 7.44, 38.76], [-4.93, 9.26, 38.5], [1.65, 5.47, 37.88], [-7.02, 8.33, 37.68], [-1.63, 10.21, 37.66], [-8.29, 10.21, 36.68], [-0.37, 8.32, 36.67], [-3.67, 9.46, 36.47], [1.72, 9.26, 35.85], [-4.85, 11.43, 35.59], [-2.54, 6.49, 33.79], [-9.12, 8.66, 33.54], [-3.73, 8.45, 32.92], [-7.02, 9.6, 32.73], [0.89, 7.71, 32.7], [-5.77, 7.71, 31.73], [-0.37, 9.6, 31.7], [2.93, 8.46, 31.51], [-2.46, 8.66, 30.89], [-7.87, 10.48, 30.63], [0.41, 7.53, 28.76], [-4.9, 9.32, 28.6], [1.66, 5.54, 28.03], [-7.03, 8.41, 27.83], [-1.64, 10.26, 27.63], [-8.31, 10.26, 26.81], [-0.37, 8.39, 26.64], [-3.76, 9.55, 26.51], [1.78, 9.27, 25.88], [-4.95, 11.55, 25.74], [-0.77, 3.37, 48.65], [-6.18, 5.15, 48.52], [0.36, 1.38, 47.78], [-8.28, 4.24, 47.66], [-2.88, 6.11, 47.62], [-9.53, 6.12, 46.68], [-1.64, 4.24, 46.59], [-4.93, 5.36, 46.49], [0.46, 5.17, 45.74], [-6.09, 7.35, 45.59], [-3.87, 2.49, 43.71], [-10.45, 4.67, 43.46], [-5.06, 4.46, 42.84], [-8.35, 5.61, 42.65], [-0.44, 3.71, 42.62], [-7.1, 3.71, 41.65], [-1.7, 5.6, 41.61], [1.6, 4.46, 41.42], [-3.79, 4.67, 40.81], [-9.2, 6.48, 40.55], [-0.85, 3.44, 38.76], [-6.26, 5.26, 38.5], [0.32, 1.47, 37.88], [-8.36, 4.33, 37.68], [-2.96, 6.21, 37.66], [-9.62, 6.21, 36.68], [-1.7, 4.33, 36.67], [-5.0, 5.46, 36.47], [0.39, 5.26, 35.85], [-6.18, 7.44, 35.59], [-3.87, 2.49, 33.79], [-10.45, 4.67, 33.54], [-5.06, 4.46, 32.92], [-8.35, 5.61, 32.73], [-0.44, 3.71, 32.7], [-7.1, 3.71, 31.73], [-1.7, 5.6, 31.7], [1.6, 4.46, 31.51], [-3.79, 4.67, 30.89], [-9.2, 6.48, 30.63], [-0.94, 3.5, 28.79], [-6.23, 5.37, 28.62], [0.29, 1.52, 27.99], [-8.37, 4.44, 27.9], [-2.96, 6.28, 27.64], [-9.66, 6.25, 26.82], [-1.7, 4.39, 26.68], [-5.07, 5.56, 26.52], [0.49, 5.24, 25.97], [-6.22, 7.57, 25.72], [1.9, 11.36, 48.65], [-3.52, 13.14, 48.52], [3.02, 9.37, 47.78], [-5.62, 12.23, 47.66], [-4.22, 2.12, 47.62], [-6.86, 14.11, 46.68], [1.02, 12.23, 46.59], [-2.27, 13.35, 46.49], [-0.87, 1.17, 45.74], [-7.42, 3.36, 45.59], [-1.2, 10.48, 43.71], [-7.78, 12.66, 43.46], [-2.39, 12.45, 42.84], [-5.69, 13.6, 42.65], [2.23, 11.7, 42.62], [-4.43, 11.7, 41.65], [-3.03, 1.61, 41.61], [0.27, 0.47, 41.42], [-1.13, 12.66, 40.81], [-6.54, 14.47, 40.55], [1.81, 11.43, 38.76], [-3.6, 13.25, 38.5], [2.99, 9.46, 37.88], [-5.69, 12.32, 37.68], [-4.3, 2.22, 37.66], [-6.96, 14.2, 36.68], [0.96, 12.32, 36.67], [-2.34, 13.45, 36.47], [-0.94, 1.27, 35.85], [-7.51, 3.44, 35.59], [-1.2, 10.48, 33.79], [-7.78, 12.66, 33.54], [-2.39, 12.45, 32.92], [-5.69, 13.6, 32.73], [2.23, 11.7, 32.7], [-4.43, 11.7, 31.73], [-3.03, 1.61, 31.7], [0.27, 0.47, 31.51], [-1.13, 12.66, 30.89], [-6.54, 14.47, 30.63], [1.72, 11.47, 28.79], [-3.59, 13.3, 28.61], [2.97, 9.51, 27.95], [-5.73, 12.4, 27.86], [-4.32, 2.28, 27.67], [-6.97, 14.26, 26.81], [0.92, 12.37, 26.7], [-2.42, 13.55, 26.53], [-0.93, 1.25, 25.94], [-7.59, 3.58, 25.79]], "largest_force_eV_per_A": 0.048}, "notes_on_the_results": {"warnings": ["The comparison with measurements had no search of the whole zone, and took every spin–orbit shift from r²SCAN, so it doesn't test how the edges of BiOI are found here."]}, "run_times": ["structure search with the learned potential PET-MAD and D3 (270 atoms): 464 s on 16 vCPUs (AMD EPYC).", "r²SCAN+rVV10 potentials and edges of a bulk crystal in our DFT code, 2 runs (6 to 20 atoms): 7 s each on 16 vCPUs (AMD EPYC).", "HSE06 band edges of a bulk crystal in our DFT code, 2 runs (6 to 20 atoms): 9 to 35 s each on 16 vCPUs (AMD EPYC, Intel Xeon).", "r²SCAN+rVV10 relaxation of a slab in our DFT code (270 atoms): 658 s on 60 vCPUs (Intel Xeon).", "r²SCAN+rVV10 single point of a slab in our DFT code (270 atoms): 281 s on 60 vCPUs (AMD EPYC).", "r²SCAN+rVV10 relaxation of a slab in our DFT code, 2 runs (120 to 150 atoms): 51 to 239 s each on 16 vCPUs (AMD EPYC).", "r²SCAN+rVV10 single point of a slab in our DFT code, 2 runs (120 to 150 atoms): 80 to 238 s each on 16 vCPUs (AMD EPYC, Intel Xeon).", "r²SCAN+rVV10 relaxation of a slab in our DFT code, with no result as it stopped with an error, 2 runs: 315 to 411 s each on 16 vCPUs (AMD EPYC).", "r²SCAN+rVV10 single point of a slab in our DFT code, with no result as it stopped with an error, 2 runs: 421 to 549 s each on 16 vCPUs (AMD EPYC, Intel Xeon).", "HSE06 band edges of BiOI, at listed points and over the zone, in our DFT code (6 atoms): 17 s on 16 vCPUs (Intel Xeon).", "HSE06 band edges of BiOI over the zone, without and with spin–orbit coupling, each started from r²SCAN, in our DFT code (6 atoms): 41 s on 16 vCPUs (Intel Xeon).", "HSE06 band edges of As₂Se₃, at listed points and over the zone, in our DFT code (20 atoms): 42 s on 16 vCPUs (Intel Xeon)."]}